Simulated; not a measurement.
{"formula": "BaEuMgBi2", "space_group": "Cmc2_1", "property": "magnetic ground state among collinear orders", "method": {"name": "r²SCAN+rVV10", "program": "dft", "known_error": "On compounds whose moments are Eu's in our tests, it told rightly whether a magnet has a net moment or is an antiferromagnet in 40 of 65, gave a net moment to 25 of the 51 antiferromagnets, and gave moments to all 6 that have no magnetic order. Its competing phases and elements may have used any of our builds. Put on one zero, their energies agreed within 0.13 meV per atom in nine of ten, but about one magnetic run in fifty ended in another state."}, "notes": ["The moments are spins alone, and a site's is that within a sphere whose radius is about 0.4 of its atom's shortest bond.", "A label such as Bi2 counts that element's sites, in the structure's order.", "The values with spin–orbit coupling rest on a further run, with no atom moved and the spins started along c. All the others leave it out.", "The polarisation is averaged over about 0.1 eV.", "r²SCAN can make the volume of a compound of divalent Eu 5% too small."], "caution": "Some of these results are doubtful; see the notes after them.", "structure": {"cell": {"a": 4.94, "b": 18.925, "c": 7.629}, "sites": [["Ba", "4a", 0, 0.1997, 0], ["Eu", "4a", 0, 0.019, 0.2898], ["Mg", "4a", 0, 0.4069, 0.1203], ["Bi", "4a", 0, 0.1654, 0.5249], ["Bi", "4a", 0, 0.4384, 0.5093]], "relaxed_in": "r²SCAN+rVV10", "starting_structure": "a guess, made by putting other elements into another crystal's structure, and relaxing or resizing it with learned potentials"}, "values": {"magnetic_order": "ferromagnetic", "kind_of_order_is_decided_in_this_method": false, "net_moment_μB_per_formula_unit": 7.0, "magnetisation_T": 0.46, "site_moments_μB": {"Eu": 6.91, "Bi2": -0.05}, "spin_polarisation_at_fermi_level_percent": 96, "with_spin_orbit": {"sizes_of_spin_moments_μB": {"Eu": 6.88}, "net_spin_moment_μB_per_formula_unit": 6.98}, "without_it_on_the_same_k_points": {"sizes_of_spin_moments_μB": {"Eu": 6.91}, "net_spin_moment_μB_per_formula_unit": 6.99}, "list_of_orders": [{"order": "parallel spins", "energy_meV_per_magnetic_atom": 0}, {"order": "spins opposed in none of the Eu–Eu pairs at 3.88 Å, none at 4.94 Å and all at 9.78 Å", "energy_meV_per_magnetic_atom": 0.4}, {"order": "spins opposed in none of the Eu–Eu pairs at 3.88 Å, all at 4.94 Å and half at 9.78 Å", "energy_meV_per_magnetic_atom": 4.4}, {"order": "spins opposed in half of the Eu–Eu pairs at 3.88 Å, none at 4.94 Å and none at 9.78 Å", "energy_meV_per_magnetic_atom": 8.7}, {"order": "spins opposed in all of the Eu–Eu pairs at 3.88 Å, none at 4.94 Å and none at 9.78 Å", "energy_meV_per_magnetic_atom": 14.4}]}, "ground_state": {"method": "r²SCAN+rVV10", "program": "dft", "energy_above_hull_meV_per_atom": 0}, "notes_on_the_results": {"notes": ["By their coarse meshes of k-points, the list's energies can be several meV off.", "The magnetic order is undecided, since the lowest states are too close to rank with confidence. One of them has opposed spins and no net moment, and the values are for another.", "This is the lowest state found from ten collinear starts. The list's distances and energies, per Eu, are from rougher runs with fewer k-points, on the structure relaxed from parallel spins. With the full k-points, and relaxed only where that promised a gain, the best other state lies 0.5 meV per Eu higher. The list leaves out further states, from +9.0 up.", "The minority spin has a gap of 0.60 eV, with the Fermi level within 0.05 eV of its upper edge. r²SCAN puts europium's filled 4f states too high, which often closes a gap, and then makes its magnetic order and spin polarisation unreliable. In that functional the crystal's electrons nearly fill whole bands, so the real one may well be a semiconductor.", "Spin–orbit coupling takes the ground state's density of states at the Fermi level from 0.07 to 0.29 per eV per atom.", "r²SCAN+rVV10 can choose the wrong magnetic order in a metal."]}}